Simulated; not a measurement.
{"series": "A film of a tetragonal (P4₂/nmc) fluorite-type crystal (100), 8 cation planes thick, at the polar bulk's lattice, between O-ended RuO₂(100) electrodes", "what_changes": "the film", "about": "These values are gathered from the members' own records, and the series may have further members that aren't given here. A pair of members is compared in the methods that have both. The methods disagree on it if two put it in opposite orders, each by more than any stated margin, and it's otherwise too close to tell if one is within that margin. Signs are counted likewise. A percentage is null where the mean size is within the margin. Agreement between methods doesn't show that they're right.", "quantities": [{"quantity": "the mean of the two faces' electron barriers, with HSE06's band edges, in eV", "methods_and_checks": ["Each is a shorted, periodic stack at 0 K, relaxed in r²SCAN+rVV10 in VASP from one domain, with interfaces that the learned potential PET-MAD proposed. The other methods are single points on that structure. The electrodes are strained onto the film, by amounts and in cells that can differ between members. An alloy is one ordered arrangement. A stack with an electrode of pure Fe, Co or Ni has collinear spin, and any other has no spin, even if it's magnetic. A barrier is the distance from the Fermi level to the film's band edge, extrapolated to its outermost cations along the straight line of the electrostatic potential at its middle's atoms, whose slope is the field. In a polar (001) fluorite that line is fitted with a tail from each face, which falls to 31% a plane, so its field is the one that the middle would have without the faces' distortions. The values with HSE06's edges are r²SCAN+rVV10's, moved by HSE06's shift of the edge in the film's bulk, so for one bulk their changes are r²SCAN+rVV10's own. These ideal interfaces miss our marks against measured ones, which are rough, oxidised and full of defects. Our 52 barriers with HSE06's edges are a mean of 0.6 eV (28%) off, counting three that we couldn't calculate as wholly wrong, and their changes between electrodes 0.47 eV (94%), with 71% of signs right. In GaN the Fermi level always came out too near the valence band, by up to 1.2 eV. In our own tests, HSE06 in the whole stack differed from its edges alone by a mean of 0.15 eV, and by up to 0.7 (25%). An electrode twice as thick moved two stacks' barriers by up to 0.07 eV (3%), and Quantum ESPRESSO matched VASP's PBEsol barriers to a mean of 0.01 eV (under 1%). Faces of nearly the same energy can have very different barriers, and the search can miss a lower one. Between HfO₂, Hf₀.₅Zr₀.₅O₂ and ZrO₂ on one electrode, beyond the usual shift between those films, 30% of the barriers differed by over 0.25 eV (14% of their mean), and the worst by 2.5 eV, which can reverse the change on switching. So such a difference may come from the face that was found, and not from the film or electrode."], "members": [{"member": "Hf₀.₅Zr₀.₅O₂", "note": "Its cell has 79 Å², with an electrode strained by up to 4%. The film is reconstructed at a face, which can move a barrier by several tenths of an eV. It has doubts on spin.", "HSE06's edges on r²SCAN+rVV10's line-up": 3.37}, {"member": "ZrO₂", "note": "Its cell has 80 Å², with an electrode strained by up to 4%. The film is reconstructed at a face, which can move a barrier by several tenths of an eV. It has doubts on spin and a change in the film itself.", "HSE06's edges on r²SCAN+rVV10's line-up": 3.12}]}, {"quantity": "the mean of the two faces' electron barriers, in eV", "methods_and_checks": ["Each is a shorted, periodic stack at 0 K, relaxed in r²SCAN+rVV10 in VASP from one domain, with interfaces that the learned potential PET-MAD proposed. The other methods are single points on that structure. The electrodes are strained onto the film, by amounts and in cells that can differ between members. An alloy is one ordered arrangement. A stack with an electrode of pure Fe, Co or Ni has collinear spin, and any other has no spin, even if it's magnetic. A barrier is the distance from the Fermi level to the film's band edge, extrapolated to its outermost cations along the straight line of the electrostatic potential at its middle's atoms, whose slope is the field. In a polar (001) fluorite that line is fitted with a tail from each face, which falls to 31% a plane, so its field is the one that the middle would have without the faces' distortions. These ideal interfaces miss our marks against measured ones, which are rough, oxidised and full of defects. Our 52 barriers with HSE06's edges are a mean of 0.6 eV (28%) off, counting three that we couldn't calculate as wholly wrong, and their changes between electrodes 0.47 eV (94%), with 71% of signs right. In GaN the Fermi level always came out too near the valence band, by up to 1.2 eV. In our own tests, HSE06 in the whole stack differed from its edges alone by a mean of 0.15 eV, and by up to 0.7 (25%). An electrode twice as thick moved two stacks' barriers by up to 0.07 eV (3%), and Quantum ESPRESSO matched VASP's PBEsol barriers to a mean of 0.01 eV (under 1%). Faces of nearly the same energy can have very different barriers, and the search can miss a lower one. Between HfO₂, Hf₀.₅Zr₀.₅O₂ and ZrO₂ on one electrode, beyond the usual shift between those films, 30% of the barriers differed by over 0.25 eV (14% of their mean), and the worst by 2.5 eV, which can reverse the change on switching. So such a difference may come from the face that was found, and not from the film or electrode."], "members": [{"member": "Hf₀.₅Zr₀.₅O₂", "note": "Its cell has 79 Å², with an electrode strained by up to 4%. The film is reconstructed at a face, which can move a barrier by several tenths of an eV. It has doubts on spin.", "r²SCAN+rVV10": 2.93, "PBEsol": 2.47, "LDA": 2.42, "RPBE": 2.59, "TASK": 3.41}, {"member": "ZrO₂", "note": "Its cell has 80 Å², with an electrode strained by up to 4%. The film is reconstructed at a face, which can move a barrier by several tenths of an eV. It has doubts on spin and a change in the film itself.", "r²SCAN+rVV10": 2.69, "PBEsol": 2.25, "LDA": 2.2, "RPBE": 2.35, "TASK": 3.14}], "agreement": {"margin": 0.05, "all methods": {"on_each_member's_sign": {"agree": 2, "disagree": 0}, "on_each_pair's_order": {"agree": 1, "disagree": 0}}, "PBEsol against r²SCAN+rVV10": {"on_each_member's_sign": {"agree": 2, "disagree": 0}, "on_each_pair's_order": {"agree": 1, "disagree": 0}, "mean_difference": -0.45, "mean_absolute_difference_as_percent_of_the_mean_size": 16.0, "mean_absolute_difference_in_changes_between_members_as_percent_of_their_mean_size": 8.3}, "LDA against r²SCAN+rVV10": {"on_each_member's_sign": {"agree": 2, "disagree": 0}, "on_each_pair's_order": {"agree": 1, "disagree": 0}, "mean_difference": -0.5, "mean_absolute_difference_as_percent_of_the_mean_size": 17.8, "mean_absolute_difference_in_changes_between_members_as_percent_of_their_mean_size": 8.3}, "RPBE against r²SCAN+rVV10": {"on_each_member's_sign": {"agree": 2, "disagree": 0}, "on_each_pair's_order": {"agree": 1, "disagree": 0}, "mean_difference": -0.34, "mean_absolute_difference_as_percent_of_the_mean_size": 12.1, "mean_absolute_difference_in_changes_between_members_as_percent_of_their_mean_size": 0.0}, "TASK against r²SCAN+rVV10": {"on_each_member's_sign": {"agree": 2, "disagree": 0}, "on_each_pair's_order": {"agree": 1, "disagree": 0}, "mean_difference": 0.465, "mean_absolute_difference_as_percent_of_the_mean_size": 16.5, "mean_absolute_difference_in_changes_between_members_as_percent_of_their_mean_size": 12.5}}}]}